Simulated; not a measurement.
{"material": "amorphous Ge₂₀As₁₆Ga₁₅Se₂₈.₄S₂₀.₆", "family": "chalcogenide glasses", "design": {"Ge": 20, "As": 16, "Sb": 0, "Si": 0, "Ga": 15, "chalcogens": {"Se": 58, "S": 42}}, "nominal_atomic_percent": {"Ge": 20, "As": 16, "Ga": 15, "Se": 28.42, "S": 20.58}, "method": "One small cell of this glass, which a learned potential quenched from the melt. r²SCAN-D3 in the DFT code relaxed the atoms without spin, in a cell whose volume the potential had set, and HSE06 was run on the result. A gap lies between a cell's highest filled and lowest empty levels at Γ. The gap without tail states leaves about four orbitals per hundred atoms out of each band. The formation energy is from the elements' crystals, with no correction. The quench is many orders of magnitude faster than any real melt's, and the glass has no hydrogen or pores, so a deposited film may be denser or lighter. This composition may crystallise or unmix when it is really melted. In tests r²SCAN-D3 lowered the potential's resting cells by 20 to 75 meV/atom, so the potential's structures are approximate.", "check_against_measurements": "None of these values has been checked against measurements.", "atoms_in_the_cell": {"As": 12, "Ga": 12, "Ge": 16, "S": 16, "Se": 22}, "shows_crystalline_order": false, "formation_energy_ev_per_atom": -0.296, "r2scan_gap_ev": 0.779, "r2scan_gap_without_tail_states_ev": 1.778, "hse06_gap_ev": 1.195, "hse06_gap_without_tail_states_ev": 2.257, "relaxation": {"converged": true, "steps": 18, "energy_change_ev": -1.883, "largest_force_left_ev_per_angstrom": 0.058}, "structure_from_the_learned_potential": {"cubic_cell_side_angstrom": 12.65, "positions_angstrom": {"As": [[11.818, 7.952, 6.48], [4.003, 8.232, 8.775], [8.892, 11.454, 0.293], [4.311, 8.188, 11.24], [3.799, 1.751, 11.257], [6.668, 11.621, 11.937], [8.626, 10.038, 5.793], [5.579, 1.884, 9.581], [7.161, 12.586, 9.722], [9.377, 1.168, 9.964], [2.576, 12.127, 7.874], [11.782, 8.351, 4.076]], "Ga": [[7.083, 5.325, 4.961], [7.011, 6.03, 0.939], [10.341, 6.946, 12.07], [11.745, 10.003, 7.776], [11.951, 0.761, 5.836], [0.415, 4.282, 7.094], [9.499, 3.298, 5.796], [2.601, 2.37, 4.686], [0.922, 6.291, 1.435], [5.149, 11.88, 4.486], [10.134, 5.279, 3.095], [6.625, 9.093, 11.735]], "Ge": [[0.908, 7.176, 10.806], [6.908, 3.276, 11.096], [0.864, 11.403, 3.408], [6.341, 9.021, 6.156], [8.141, 12.127, 2.825], [3.791, 5.233, 3.237], [2.502, 10.109, 9.304], [2.014, 1.036, 9.708], [9.622, 6.858, 6.924], [12.053, 3.633, 10.994], [8.285, 12.483, 5.415], [10.278, 10.147, 10.851], [0.831, 0.96, 0.442], [3.016, 4.171, 10.62], [3.734, 5.402, 5.715], [9.343, 1.112, 12.409]], "S": [[1.106, 3.237, 9.126], [2.723, 3.38, 2.673], [7.346, 3.551, 6.247], [9.318, 5.47, 0.854], [6.234, 0.27, 6.191], [12.328, 6.127, 3.491], [5.678, 6.607, 6.278], [10.745, 4.705, 7.133], [5.939, 12.439, 2.465], [8.908, 6.655, 4.519], [0.395, 2.759, 5.335], [0.336, 11.952, 7.31], [9.829, 1.125, 6.729], [10.049, 3.136, 3.644], [9.825, 10.753, 8.689], [0.374, 9.328, 9.657]], "Se": [[1.354, 9.235, 4.252], [11.438, 5.972, 10.11], [3.128, 7.041, 1.895], [11.161, 1.995, 0.944], [8.408, 9.757, 3.444], [2.75, 12.647, 4.37], [4.108, 3.151, 6.332], [12.322, 8.071, 0.282], [6.58, 8.294, 1.366], [8.873, 3.519, 9.803], [0.736, 11.214, 1.104], [4.627, 9.584, 4.689], [1.315, 4.346, 12.516], [1.812, 6.2, 6.86], [7.409, 2.268, 0.525], [3.297, 10.374, 11.537], [8.684, 8.158, 10.744], [11.378, 12.133, 3.959], [6.136, 4.602, 2.798], [5.826, 9.732, 8.384], [5.924, 5.372, 11.524], [0.127, 0.202, 10.829]]}}, "structure_relaxed_by_dft": {"cubic_cell_side_angstrom": 12.65, "positions_angstrom": {"As": [[11.952, 7.756, 6.694], [3.879, 8.432, 8.751], [9.294, 11.653, 0.634], [4.115, 8.623, 11.225], [3.656, 1.988, 11.321], [7.6, 11.155, 11.533], [8.746, 9.718, 5.649], [5.538, 2.045, 9.745], [7.152, 0.153, 9.714], [9.302, 1.387, 10.04], [2.352, 12.344, 7.76], [11.828, 8.334, 4.289]], "Ga": [[7.168, 5.28, 5.144], [6.952, 6.155, 1.147], [10.245, 6.919, 12.016], [11.743, 9.88, 7.949], [11.909, 0.59, 5.716], [0.499, 4.168, 6.933], [9.483, 3.143, 5.785], [2.671, 2.317, 4.59], [0.826, 6.247, 1.399], [5.089, 11.639, 4.239], [10.144, 5.246, 3.159], [6.521, 8.794, 11.702]], "Ge": [[0.835, 7.519, 10.826], [6.808, 3.413, 11.299], [1.032, 11.232, 3.201], [6.319, 8.958, 6.174], [7.981, 11.765, 2.716], [3.798, 5.271, 3.267], [2.511, 10.412, 9.3], [2.034, 1.266, 9.667], [9.756, 6.563, 7.145], [11.934, 3.329, 11.116], [8.26, 12.182, 5.213], [9.754, 9.984, 10.652], [0.908, 1.093, 0.65], [2.959, 4.452, 10.607], [3.825, 5.367, 5.762], [9.285, 1.302, 12.515]], "S": [[1.419, 3.34, 8.92], [2.743, 3.415, 2.65], [7.457, 3.584, 6.52], [9.252, 5.61, 1.006], [6.21, 0.032, 5.925], [12.318, 6.043, 3.472], [5.806, 6.566, 6.512], [10.866, 4.385, 7.206], [5.865, 12.166, 2.211], [9.037, 6.515, 4.726], [0.438, 2.55, 5.298], [0.096, 12.091, 7.521], [9.733, 0.908, 6.49], [9.831, 3.1, 3.598], [9.673, 10.621, 8.449], [0.371, 9.83, 9.953]], "Se": [[1.394, 9.227, 4.439], [11.475, 6.366, 10.007], [3.066, 6.975, 1.807], [11.198, 2.405, 0.792], [8.475, 9.473, 3.322], [2.747, 12.521, 4.427], [4.211, 3.062, 6.236], [12.209, 8.057, 0.367], [6.316, 8.388, 1.366], [8.783, 3.729, 10.05], [1.013, 11.229, 0.898], [4.708, 9.296, 4.536], [1.2, 4.295, 12.508], [1.79, 6.208, 6.67], [7.319, 2.311, 0.674], [3.782, 11.055, 11.183], [8.398, 7.717, 10.613], [11.555, 12.102, 3.707], [6.18, 4.682, 2.97], [5.847, 9.734, 8.356], [5.683, 5.39, 11.864], [0.094, 0.715, 10.928]]}}, "run_times": ["a learned potential's quench at 0.5 K/ps in LAMMPS, 4 melts to a run, 4 runs (399 to 401 atoms): 6,656 to 9,335 s each on 4 vCPUs (AMD EPYC).", "a learned potential's quench of 6 small cells in LAMMPS (78 atoms): 418 s on 4 vCPUs (AMD EPYC).", "r²SCAN-D3 relaxation, 6 runs (78 to 82 atoms): 167 to 214 s each on 16 vCPUs (Intel Xeon).", "r²SCAN-D3 single point, 6 runs (78 to 82 atoms): 11 to 20 s each on 16 vCPUs (Intel Xeon).", "HSE06 single point, 6 runs (78 to 82 atoms): 41 to 56 s each on 16 vCPUs (Intel Xeon)."]}